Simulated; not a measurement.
{"material": "P-1 CaGe₂O₅(010) on P4/nmm SnO(001)", "family": "junctions of semiconductors and insulators", "design": {"substrate": "SnO", "film": "CaGe2O5", "fit": 1}, "method": "One abrupt interface between two stoichiometric slabs in vacuum, at 0 K, with the film strained to the substrate. Indices are on the axes of each space group's standard setting. Each crystal was relaxed beforehand in r²SCAN+rVV10 in VASP. The learned potential PET-MAD ranked its faces and endings, and with D3 chose the arrangement, and but for magnetic metals and some other magnets set the film's thinning and inner displacements and each slab's far face, which DFT holds as they are. r²SCAN+rVV10 in our DFT code (PAW, 480 eV, dipole correction) relaxed up to 6 Å on each side of the interface, and the same atoms of each slab alone, for up to three pairs of endings. The values are those of the pair with the highest work of separation less the cost of its two cuts, which is the potential's less what the bare slabs gain in DFT. Band edges are those of the unstrained bulk crystals in HSE06, plus any spin–orbit shift from r²SCAN in VASP, lined up by the atoms' potentials in each slab's middle, and followed to the interface along any field there.", "check_against_measurements": {"summary": "The valence offsets were compared with published measurements on 103 pairs, whatever face was measured, and the conduction offsets on 40, many of them derived from measured gaps. They were 0.91 and 0.93 eV off (root mean square). Half of the valence offsets were within 0.38 eV, but 19 missed by over 1 eV, and the worst by 3.9 eV. Sorted afterwards, those with a face that is said to be made neutral by a partly filled plane, or with a warning of a field, did no better than predicting no change, and those with a gap of over 6 eV were about 1.2 eV off. The work and the dipole are unchecked. About a fifth of the library was added after this comparison: most of its magnets, ordered alloys and semimetals, every crystal of over 24 atoms, and those with Pr, Nd or a noble gas.", "properties": {"valence offset": {"bar": "missed, with a mean error in a change of 0.92 eV, against a bar of 0.35 and 1.76 for predicting no change", "least_change_taken_as_resolved": "0.95 eV"}, "conduction offset": {"bar": "missed, with a mean error in a change of 0.70 eV, against a bar of 0.35 and 1.42 for predicting no change", "least_change_taken_as_resolved": "0.95 eV"}}}, "warnings": ["Nothing tests how far the two crystals would react in time, or whether this interface could be grown. Other faces, endings or oxygen contents can give very different values."], "caution": "Some of these results are doubtful; see the notes after them.", "substrate": {"formula": "SnO", "space_group": "P4/nmm", "lattice_lengths_A": [3.797, 3.797, 4.771], "face": "(001)", "cells_in_the_ending": 1, "outer_planes_before_relaxing": "Sn, O₂ at 1.2 Å, Sn at 2.3 Å", "on_the_relaxed_bare_face": "each element's outermost atom lies at a depth of 0.0 Å for Sn and 1.2 Å for O", "hse06_gap_eV": 0.24, "r2scan_rvv10_gap_without_spin_orbit_coupling_eV": -0.01, "spin_orbit_coupling_included": true, "bare_ionisation_energy_eV": 4.37, "bare_electron_affinity_eV": 4.13}, "film": {"formula": "CaGe2O5", "space_group": "P-1", "lattice_lengths_A": [5.413, 5.526, 6.858], "face": "(010)", "cells_in_the_ending": 1, "outer_planes_before_relaxing": "O, CaGeO at 1.6 Å, O at 2.0 Å, O₂ at 2.7 Å (the cut goes through a plane of CaGeO₂, and leaves it partly filled, with O)", "on_the_relaxed_bare_face": "each element's outermost atom lies at a depth of 0.0 Å for O, 1.1 Å for Ca and 1.1 Å for Ge", "note": "The lattice lengths are the unstrained crystal's, and the bare levels the strained film's.", "hse06_gap_eV": 4.67, "r2scan_rvv10_gap_without_spin_orbit_coupling_eV": 3.48, "spin_orbit_coupling_included": true, "bare_ionisation_energy_eV": 8.82, "bare_electron_affinity_eV": 4.15}, "fit": "2 cells of CaGe₂O₅(010) on 5 of SnO(001), with [100] along [110], in 72.1 Å² and 228 atoms; the film is strained by +0.1% and −0.9% in the plane and +0.4% along its normal", "values": {"valence_offset_eV": -4.52, "conduction_offset_eV": -0.09, "work_of_separation_J_per_m2": 0.47, "shortest_distance_across_A": 2.28, "interface_dipole_eV": -0.06, "alignment": "between types I and II, as the two conduction edges are nearly level"}, "standard_errors": {"valence_offset_eV": 0.2, "conduction_offset_eV": 0.2, "interface_dipole_eV": 0.2}, "definitions": {"valence_offset_eV": "The film's valence edge less the substrate's.", "conduction_offset_eV": "The film's conduction edge less the substrate's.", "work_of_separation_J_per_m2": "The energy to part the interface into two relaxed slabs, with the film still strained.", "shortest_distance_across_A": "The shortest distance between an atom of the substrate and one of the film.", "interface_dipole_eV": "How far joining raises the film's levels against the substrate's, from where a common vacuum level puts them.", "standard_errors": "Rough allowances for tied endings, a field in a slab, charge in r²SCAN's bands or a semimetal's gap on the k-mesh. They aren't statistical, and leave out the method's own error."}, "search": ["the learned potential PET-MAD, with D3's dispersion, relaxed 32 placings, and has a work of separation of 0.49 J/m² for this one", "SnO ends, before relaxing and in one cell of its face, in Sn, O₂ at 1.2 Å, Sn at 2.3 Å", "CaGe₂O₅ ends, before relaxing and in one cell of its face, in O, CaGeO at 1.6 Å, O at 2.0 Å, O₂ at 2.7 Å (the cut goes through a plane of CaGeO₂, and leaves it partly filled, with O)"], "other_endings": [], "bonding": "shortest distance across 2.28 Å (O–Sn, the film's atom first); contacts within 1.17 times their covalent radii and 0.7 Å of both atoms' shortest: O–Sn 1.4 per nm² at 2.28 Å, Ca–Sn 2.8 per nm² at 3.27–3.29 Å", "structure": {"cell_A": [[3.797, 3.797, 0.0], [-11.392, 7.594, 0.0], [0.0, 0.0, 57.6]], "symbols": "Sn O O Sn Sn O O Sn Sn O O Sn Sn O O Sn Sn O O Sn Sn O O Sn Sn O O Sn Sn O O Sn Sn O O Sn Sn O O Sn Sn O O Sn Sn O O Sn Sn O O Sn Sn O O Sn Sn O O Sn Sn O O Sn Sn O O Sn Sn O O Sn Sn O O Sn Sn O O Sn Sn O O Sn Sn O O Sn Sn O O Sn Sn O O Sn Sn O O Sn O Ca Ge O O O O Ge Ge O O O O Ge Ca O O Ca Ge O O O O Ge Ge O O O O Ge Ca O O Ca Ge O O O O Ge Ge O O O O Ge Ca O O Ca Ge O O O O Ge Ge O O O O Ge Ca O O Ca Ge O O O O Ge Ge O O O O Ge Ca O O Ca Ge O O O O Ge Ge O O O O Ge Ca O O Ca Ge O O O O Ge Ge O O O O Ge Ca O O Ca Ge O O O O Ge Ge O O O O Ge Ca O", "substrate_atoms": 100, "positions_from_the_learned_potential_A": [[-7.6, 9.5, 6.75], [-7.6, 7.6, 7.91], [-5.7, 9.5, 7.91], [-5.7, 7.6, 9.07], [-7.59, 9.49, 11.66], [-7.59, 7.59, 12.81], [-5.7, 9.49, 12.81], [-5.7, 7.59, 13.96], [-7.59, 9.49, 16.43], [-7.59, 7.59, 17.58], [-5.7, 9.49, 17.58], [-5.7, 7.59, 18.73], [-7.59, 9.49, 21.2], [-7.59, 7.59, 22.35], [-5.7, 9.49, 22.35], [-5.7, 7.59, 23.5], [-7.73, 9.4, 26.25], [-7.72, 7.53, 27.42], [-5.78, 9.39, 27.22], [-5.68, 7.63, 28.4], [-3.8, 5.7, 6.75], [-3.8, 3.8, 7.91], [-1.9, 5.7, 7.91], [-1.9, 3.8, 9.07], [-3.8, 5.7, 11.66], [-3.8, 3.8, 12.81], [-1.9, 5.7, 12.81], [-1.9, 3.8, 13.96], [-3.8, 5.7, 16.43], [-3.8, 3.8, 17.58], [-1.9, 5.7, 17.58], [-1.9, 3.8, 18.73], [-3.8, 5.7, 21.2], [-3.8, 3.8, 22.35], [-1.9, 5.7, 22.35], [-1.9, 3.8, 23.5], [-3.66, 5.84, 26.22], [-3.53, 3.93, 27.12], [-1.7, 5.84, 27.47], [-1.83, 3.79, 28.33], [-7.6, 5.7, 6.75], [-3.8, 7.6, 7.91], [-5.7, 5.7, 7.91], [-5.7, 3.8, 9.07], [-7.59, 5.7, 11.66], [-3.8, 7.59, 12.81], [-5.7, 5.7, 12.81], [-1.9, 7.59, 13.96], [-7.59, 5.7, 16.43], [-3.8, 7.59, 17.58], [-5.7, 5.7, 17.58], [-1.9, 7.59, 18.73], [-7.59, 5.7, 21.2], [-3.8, 7.59, 22.35], [-5.7, 5.7, 22.35], [-1.9, 7.59, 23.5], [-7.53, 5.71, 26.23], [-3.64, 7.76, 27.57], [-5.57, 5.99, 27.14], [-1.87, 7.53, 28.79], [-0.0, 1.9, 6.75], [3.79, 3.8, 7.91], [1.89, 1.9, 7.91], [-9.5, 7.6, 9.07], [-0.0, 1.9, 11.66], [0.0, 0.0, 12.81], [1.9, 1.9, 12.81], [-9.49, 7.59, 13.96], [-0.0, 1.9, 16.43], [0.0, 0.0, 17.58], [1.9, 1.9, 17.58], [-9.49, 7.59, 18.73], [-0.0, 1.9, 21.2], [0.0, 0.0, 22.35], [1.9, 1.9, 22.35], [-9.49, 7.59, 23.5], [-0.06, 1.75, 26.17], [3.62, 3.64, 27.42], [1.7, 1.75, 27.44], [-9.61, 7.46, 28.59], [-0.0, 5.7, 6.75], [-0.01, 3.8, 7.91], [-1.9, 1.9, 7.91], [1.89, 3.8, 9.07], [-0.0, 5.7, 11.66], [-0.0, 3.8, 12.81], [-1.9, 1.9, 12.81], [1.9, 3.8, 13.96], [-0.0, 5.7, 16.43], [-0.0, 3.8, 17.58], [-1.9, 1.9, 17.58], [1.9, 3.8, 18.73], [-0.0, 5.7, 21.2], [-0.0, 3.8, 22.35], [-1.9, 1.9, 22.35], [1.9, 3.8, 23.5], [0.01, 5.79, 26.13], [-0.07, 3.73, 27.07], [-1.95, 1.82, 27.27], [1.72, 3.72, 28.45], [-2.28, 5.16, 50.85], [-3.82, 6.37, 49.71], [-1.1, 4.68, 49.71], [0.68, 4.9, 49.73], [-1.0, 2.97, 49.21], [-1.73, 5.75, 48.38], [-2.76, 8.08, 48.66], [-2.16, 1.84, 48.32], [-5.09, 3.65, 47.86], [-3.34, 3.29, 47.96], [-4.4, 5.44, 47.49], [0.63, 4.53, 46.93], [-1.3, 2.44, 46.57], [0.42, 2.83, 46.52], [-2.24, 4.68, 46.48], [-1.97, 7.13, 46.22], [-4.63, 6.57, 44.86], [1.47, 5.11, 44.67], [-1.19, 7.08, 44.67], [-3.28, 3.65, 44.65], [-1.25, 5.37, 44.24], [-5.84, 4.39, 43.63], [-1.22, 2.88, 43.43], [-2.37, 4.25, 43.08], [-5.21, 6.14, 43.08], [-3.51, 5.61, 42.72], [1.11, 4.1, 42.52], [-3.48, 3.12, 41.91], [-1.46, 4.84, 41.5], [0.26, 5.21, 41.48], [-2.41, 7.18, 41.48], [-5.8, 5.71, 41.29], [0.95, 5.19, 39.87], [-2.45, 3.72, 39.68], [-5.11, 5.69, 39.68], [-3.4, 6.06, 39.66], [-5.17, 3.98, 39.25], [-0.27, 3.0, 38.64], [-1.34, 5.29, 38.44], [-2.49, 6.65, 38.09], [0.36, 4.76, 38.09], [-3.63, 8.02, 37.73], [-2.81, 2.71, 37.53], [-3.6, 5.53, 36.92], [-1.58, 7.25, 36.51], [-3.66, 3.82, 36.49], [-0.63, 1.99, 36.49], [-0.21, 4.33, 36.25], [-2.92, 3.8, 34.91], [-2.59, 6.2, 34.66], [0.45, 4.26, 34.62], [2.16, 4.65, 34.58], [0.25, 2.56, 34.19], [-0.41, 5.43, 33.61], [-5.29, 3.81, 33.16], [-6.5, 5.26, 32.89], [-3.54, 3.44, 33.26], [-2.05, 2.81, 32.5], [-3.05, 5.13, 32.61], [-3.88, 7.93, 31.99], [-5.59, 5.97, 31.45], [-3.84, 6.26, 31.46], [-0.82, 4.37, 31.43], [-2.88, 5.97, 30.07], [-7.97, 8.96, 50.85], [1.87, 2.58, 49.71], [-6.8, 8.48, 49.71], [-5.01, 8.69, 49.73], [-6.69, 6.77, 49.21], [-7.43, 9.55, 48.38], [2.94, 4.28, 48.66], [-7.86, 5.64, 48.32], [-10.78, 7.45, 47.86], [-9.03, 7.09, 47.96], [1.29, 1.65, 47.49], [-5.07, 8.32, 46.93], [-6.99, 6.24, 46.57], [-5.28, 6.63, 46.52], [-7.93, 8.47, 46.48], [-7.66, 10.93, 46.22], [1.07, 2.78, 44.86], [-4.23, 8.91, 44.67], [-6.89, 10.88, 44.67], [-8.97, 7.45, 44.65], [-6.95, 9.17, 44.24], [-0.15, 0.59, 43.63], [-6.92, 6.68, 43.43], [-8.06, 8.04, 43.08], [0.48, 2.35, 43.08], [-9.21, 9.4, 42.72], [-4.58, 7.9, 42.52], [-9.17, 6.92, 41.91], [-7.15, 8.64, 41.5], [-5.44, 9.01, 41.48], [3.29, 3.38, 41.48], [-0.11, 1.92, 41.29], [-4.75, 8.98, 39.87], [-8.15, 7.52, 39.68], [0.59, 1.89, 39.68], [-9.09, 9.86, 39.66], [-10.87, 7.78, 39.25], [-5.96, 6.8, 38.64], [-7.04, 9.09, 38.44], [-8.18, 10.45, 38.09], [-5.34, 8.55, 38.09], [2.06, 4.22, 37.73], [-8.5, 6.51, 37.53], [-9.3, 9.33, 36.92], [-7.27, 11.05, 36.51], [-9.36, 7.62, 36.49], [-6.32, 5.79, 36.49], [-5.9, 8.13, 36.26], [-8.59, 7.56, 34.93], [-8.29, 9.99, 34.7], [-5.24, 8.06, 34.63], [-3.52, 8.46, 34.58], [-5.41, 6.35, 34.2], [-6.12, 9.23, 33.64], [-11.0, 7.58, 33.17], [-0.79, 1.43, 32.88], [-9.25, 7.23, 33.29], [-7.77, 6.63, 32.52], [-8.8, 8.94, 32.75], [1.81, 4.1, 31.99], [0.16, 2.13, 31.42], [1.93, 2.41, 31.47], [-6.68, 8.33, 31.42], [-8.33, 9.56, 30.25]], "relaxed_positions_A": [[-7.6, 9.5, 6.75], [-7.6, 7.6, 7.91], [-5.7, 9.5, 7.91], [-5.7, 7.6, 9.07], [-7.59, 9.49, 11.66], [-7.59, 7.59, 12.81], [-5.7, 9.49, 12.81], [-5.7, 7.59, 13.96], [-7.59, 9.49, 16.43], [-7.59, 7.59, 17.58], [-5.7, 9.49, 17.58], [-5.7, 7.59, 18.73], [-7.59, 9.49, 21.2], [-7.59, 7.59, 22.35], [-5.7, 9.49, 22.35], [-5.7, 7.59, 23.5], [-7.72, 9.39, 26.18], [-7.71, 7.54, 27.36], [-5.76, 9.4, 27.17], [-5.66, 7.64, 28.37], [-3.8, 5.7, 6.75], [-3.8, 3.8, 7.91], [-1.9, 5.7, 7.91], [-1.9, 3.8, 9.07], [-3.8, 5.7, 11.66], [-3.8, 3.8, 12.81], [-1.9, 5.7, 12.81], [-1.9, 3.8, 13.96], [-3.8, 5.7, 16.43], [-3.8, 3.8, 17.58], [-1.9, 5.7, 17.58], [-1.9, 3.8, 18.73], [-3.8, 5.7, 21.2], [-3.8, 3.8, 22.35], [-1.9, 5.7, 22.35], [-1.9, 3.8, 23.5], [-3.67, 5.83, 26.16], [-3.56, 3.9, 27.07], [-1.72, 5.81, 27.41], [-1.85, 3.76, 28.26], [-7.6, 5.7, 6.75], [-3.8, 7.6, 7.91], [-5.7, 5.7, 7.91], [-5.7, 3.8, 9.07], [-7.59, 5.7, 11.66], [-3.8, 7.59, 12.81], [-5.7, 5.7, 12.81], [-1.9, 7.59, 13.96], [-7.59, 5.7, 16.43], [-3.8, 7.59, 17.58], [-5.7, 5.7, 17.58], [-1.9, 7.59, 18.73], [-7.59, 5.7, 21.2], [-3.8, 7.59, 22.35], [-5.7, 5.7, 22.35], [-1.9, 7.59, 23.5], [-7.51, 5.71, 26.17], [-3.62, 7.77, 27.54], [-5.56, 5.97, 27.14], [-1.83, 7.52, 28.7], [-0.0, 1.9, 6.75], [3.79, 3.8, 7.91], [1.89, 1.9, 7.91], [-9.5, 7.6, 9.07], [0.0, 1.9, 11.66], [0.0, 0.0, 12.81], [1.9, 1.9, 12.81], [-9.49, 7.59, 13.96], [0.0, 1.9, 16.43], [0.0, 0.0, 17.58], [1.9, 1.9, 17.58], [-9.49, 7.59, 18.73], [0.0, 1.9, 21.2], [0.0, 0.0, 22.35], [1.9, 1.9, 22.35], [-9.49, 7.59, 23.5], [-0.06, 1.74, 26.08], [3.64, 3.64, 27.37], [1.71, 1.76, 27.37], [-9.6, 7.47, 28.5], [-0.0, 5.7, 6.75], [-0.01, 3.8, 7.91], [-1.9, 1.9, 7.91], [1.89, 3.8, 9.07], [0.0, 5.7, 11.66], [0.0, 3.8, 12.81], [-1.9, 1.9, 12.81], [1.9, 3.8, 13.96], [0.0, 5.7, 16.43], [0.0, 3.8, 17.58], [-1.9, 1.9, 17.58], [1.9, 3.8, 18.73], [0.0, 5.7, 21.2], [0.0, 3.8, 22.35], [-1.9, 1.9, 22.35], [1.9, 3.8, 23.5], [-0.01, 5.77, 26.03], [-0.09, 3.72, 27.01], [-1.96, 1.79, 27.19], [1.72, 3.72, 28.38], [-2.28, 5.17, 50.81], [-3.83, 6.38, 49.67], [-1.11, 4.68, 49.67], [0.68, 4.9, 49.69], [-1.0, 2.98, 49.17], [-1.74, 5.75, 48.34], [-2.76, 8.08, 48.62], [-2.17, 1.85, 48.28], [-5.09, 3.66, 47.82], [-3.34, 3.29, 47.92], [-4.41, 5.45, 47.45], [0.62, 4.53, 46.89], [-1.3, 2.45, 46.53], [0.41, 2.83, 46.48], [-2.24, 4.68, 46.44], [-1.97, 7.13, 46.18], [-4.63, 6.58, 44.82], [1.46, 5.12, 44.63], [-1.2, 7.08, 44.63], [-3.28, 3.66, 44.62], [-1.26, 5.38, 44.2], [-5.85, 4.39, 43.59], [-1.23, 2.89, 43.39], [-2.37, 4.25, 43.04], [-5.22, 6.15, 43.04], [-3.52, 5.61, 42.68], [1.1, 4.11, 42.48], [-3.48, 3.12, 41.87], [-1.46, 4.84, 41.46], [0.25, 5.21, 41.44], [-2.41, 7.18, 41.44], [-5.81, 5.72, 41.25], [0.94, 5.19, 39.83], [-2.46, 3.73, 39.64], [-5.12, 5.7, 39.64], [-3.4, 6.07, 39.62], [-5.18, 3.99, 39.21], [-0.27, 3.01, 38.6], [-1.35, 5.3, 38.4], [-2.49, 6.66, 38.05], [0.35, 4.76, 38.05], [-3.64, 8.02, 37.69], [-2.81, 2.72, 37.49], [-3.61, 5.53, 36.88], [-1.58, 7.25, 36.47], [-3.67, 3.83, 36.45], [-0.63, 2.0, 36.45], [-0.2, 4.33, 36.23], [-2.93, 3.82, 34.88], [-2.61, 6.21, 34.6], [0.45, 4.27, 34.59], [2.16, 4.67, 34.57], [0.26, 2.56, 34.19], [-0.43, 5.44, 33.6], [-5.3, 3.81, 33.14], [-6.5, 5.26, 32.86], [-3.55, 3.44, 33.23], [-2.04, 2.82, 32.5], [-3.06, 5.12, 32.58], [-3.9, 7.92, 32.01], [-5.6, 5.97, 31.43], [-3.85, 6.26, 31.42], [-0.91, 4.39, 31.36], [-2.83, 5.98, 30.05], [-7.98, 8.96, 50.81], [1.87, 2.58, 49.67], [-6.81, 8.48, 49.67], [-5.02, 8.7, 49.69], [-6.7, 6.77, 49.17], [-7.43, 9.55, 48.34], [2.93, 4.28, 48.62], [-7.86, 5.65, 48.28], [-10.79, 7.45, 47.82], [-9.04, 7.09, 47.92], [1.28, 1.65, 47.45], [-5.08, 8.33, 46.89], [-7.0, 6.25, 46.53], [-5.29, 6.63, 46.48], [-7.94, 8.48, 46.44], [-7.67, 10.93, 46.18], [1.06, 2.78, 44.82], [-4.23, 8.91, 44.63], [-6.89, 10.88, 44.63], [-8.98, 7.45, 44.62], [-6.96, 9.17, 44.2], [-0.15, 0.6, 43.59], [-6.92, 6.69, 43.39], [-8.07, 8.05, 43.04], [0.48, 2.35, 43.04], [-9.21, 9.41, 42.68], [-4.59, 7.9, 42.48], [-9.18, 6.92, 41.87], [-7.16, 8.64, 41.46], [-5.45, 9.01, 41.44], [3.28, 3.38, 41.44], [-0.11, 1.92, 41.25], [-4.75, 8.99, 39.83], [-8.15, 7.53, 39.64], [0.58, 1.9, 39.64], [-9.1, 9.86, 39.62], [-10.88, 7.78, 39.21], [-5.97, 6.8, 38.6], [-7.04, 9.1, 38.4], [-8.19, 10.46, 38.05], [-5.34, 8.56, 38.05], [2.06, 4.22, 37.69], [-8.51, 6.51, 37.49], [-9.3, 9.33, 36.88], [-7.28, 11.05, 36.47], [-9.36, 7.62, 36.45], [-6.33, 5.79, 36.45], [-5.89, 8.12, 36.24], [-8.6, 7.59, 34.9], [-8.31, 10.01, 34.64], [-5.25, 8.07, 34.6], [-3.53, 8.47, 34.57], [-5.42, 6.36, 34.2], [-6.13, 9.25, 33.63], [-11.0, 7.6, 33.17], [-0.78, 1.44, 32.85], [-9.25, 7.24, 33.26], [-7.76, 6.63, 32.51], [-8.8, 8.94, 32.69], [1.82, 4.1, 32.01], [0.15, 2.15, 31.41], [1.93, 2.43, 31.41], [-6.71, 8.32, 31.39], [-8.3, 9.6, 30.21]], "largest_force_eV_per_A": 0.029}, "notes_on_the_results": {"warnings": ["r²SCAN all but closes SnO's gap, so its edges are less sure.", "CaGe₂O₅'s bare levels, and so the dipole, are those of its partly filled plane, and may be far from a real surface's. So may the line-up, where the crystals hardly bond.", "In r²SCAN's narrower gaps the two crystals' bands overlap, so charge that passes between them may make the offsets too small."]}, "run_times": ["structure search with the learned potential PET-MAD and D3 (228 atoms): 552 s on 16 vCPUs (AMD EPYC).", "r²SCAN+rVV10 potentials and edges of a bulk crystal in our DFT code, 2 runs (4 to 16 atoms): 7 s each on 16 vCPUs (AMD EPYC, Intel Xeon).", "HSE06 band edges of a bulk crystal in our DFT code, 2 runs (4 to 16 atoms): 8 to 16 s each on 16 vCPUs (AMD EPYC).", "r²SCAN+rVV10 relaxation of a slab in our DFT code, 3 runs (100 to 228 atoms): 148 to 1,117 s each on 16 vCPUs (AMD EPYC, Intel Xeon).", "r²SCAN+rVV10 single point of a slab in our DFT code, 3 runs (100 to 228 atoms): 64 to 323 s each on 16 vCPUs (Intel Xeon)."]}